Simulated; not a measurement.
{"material": "Pm-3m NdZn(110) on F-43m InP(110)", "family": "metals on semiconductors and insulators", "design": {"substrate": "InP", "film": "NdZn", "fit": 1}, "method": "One abrupt interface between two stoichiometric slabs in vacuum, at 0 K, with the film strained to the substrate. Indices are on the axes of each space group's standard setting. Each crystal was relaxed beforehand in r²SCAN+rVV10 in VASP. The learned potential PET-MAD ranked its faces and endings, and with D3 chose the arrangement, and but for magnetic metals and some other magnets set the film's thinning and inner displacements and each slab's far face, which DFT holds as they are. r²SCAN+rVV10 in our DFT code (PAW, 480 eV, dipole correction) relaxed up to 6 Å on each side of the interface, and the same atoms of each slab alone, for up to three pairs of endings. The values are those of the pair with the highest work of separation less the cost of its two cuts, which is the potential's less what the bare slabs gain in DFT. Band edges are those of the unstrained bulk crystals in HSE06, plus any spin–orbit shift from r²SCAN in VASP, lined up by the atoms' potentials in each slab's middle, and followed to the interface along any field there.", "check_against_measurements": {"summary": "The barriers were compared with published measurements on 249 pairs, whatever face was measured and with a pair's two barriers related by its measured gap, and were 0.45 eV off for electrons and 0.53 for holes (root mean square), with the largest misses on wide gaps. Their differences between two substrates under one metal beat predicting none, though for electrons only narrowly without the gaps of over 5 eV, but those between two metals on one substrate didn't: they were 0.44 eV off against 0.38, though 70% of those measured at 0.2 eV or more had the right sign. The works were compared with those of 62 pairs, mostly from liquid drops on ceramics or glass and then raised by 28% (the median by which the solid metals' calculated surface energies exceed their liquids' measured surface tensions), and were 0.76 J/m² too high on average, most of all on nitrides, SiC and diamond, and their differences were worse than predicting none (1.04 against 0.54 J/m²). The dipole is unchecked. Where two metals' barriers were calculated to differ by 0.65 eV or more, the measured difference was typically a third of that, so a ranking of metals is the calculation's, and may not hold in real contacts. The 25 electron barriers that were calculated at 0.6 eV or less, with 1.5 eV or more for holes, were 0.5 eV too low on average. About a fifth of the library was added after this comparison: most of its magnets, ordered alloys and semimetals, every crystal of over 24 atoms, and those with Pr, Nd or a noble gas. Eleven electron barriers with those metals, seven of them Cr's, were then 0.77 eV off, or 0.43 without Cr on BN, which was 2.2 eV too low. Three more were stopped unfinished.", "properties": {"electron barrier": {"bar": "missed, with an error in a change of substrate of 0.63 eV, against a bar of 0.40 and 1.31 for predicting no change", "least_change_taken_as_resolved": "0.65 eV"}, "hole barrier": {"bar": "missed, with an error in a change of substrate of 0.80 eV, against a bar of 0.40 and 1.71 for predicting no change", "least_change_taken_as_resolved": "0.8 eV"}}, "failed": {"a barrier's change between two metals on one substrate": "an error of 0.44 eV, against a bar of 0.40 and 0.38 for predicting no change", "work of separation": "an error in a change of 1.04 J/m², against a bar of 0.45 and 0.54 for predicting no change"}}, "known_limit": "Against measurements of liquid metals on crystals with a gap, this method's works of separation did worse than predicting no change. They are those of ideal, clean faces, and can be many times the measured ones, above all on diamond, SiC and nitrides. Our DFT code often warns that a k-mesh, which is shifted off Γ, lacks the crystal's symmetry. For 107 bulk crystals with that warning, the HSE06 gaps were within 0.1 eV of VASP's. Its effect on the slabs is untested.", "warnings": ["The 4f electrons of Nd are held in the core, as for a trivalent atom, by pslibrary's PAW files with an added f projector that was set by agreement with VASP.", "Nothing tests how far the two crystals would react in time, or whether this interface could be grown. Other faces, endings or oxygen contents can give very different values."], "caution": "Some of these results are doubtful; see the notes after them.", "substrate": {"formula": "InP", "space_group": "F-43m", "lattice_lengths_A": [5.886, 5.886, 5.886], "face": "(110)", "cells_in_the_ending": 1, "outer_planes_before_relaxing": "InP, InP at 2.1 Å", "on_the_relaxed_bare_face": "each element's outermost atom lies at a depth of 0.0 Å for P and 0.7 Å for In", "hse06_gap_eV": 1.38, "r2scan_rvv10_gap_without_spin_orbit_coupling_eV": 1.06, "spin_orbit_coupling_included": true, "bare_ionisation_energy_eV": 5.61, "bare_electron_affinity_eV": 4.23}, "film": {"formula": "NdZn", "space_group": "Pm-3m", "lattice_lengths_A": [3.652, 3.652, 3.652], "face": "(110)", "cells_in_the_ending": 1, "outer_planes_before_relaxing": "NdZn, NdZn at 2.6 Å", "on_the_relaxed_bare_face": "each element's outermost atom lies at a depth of 0.0 Å for Nd and 0.1 Å for Zn", "note": "The lattice lengths are the unstrained crystal's, and the bare levels the strained film's.", "bare_work_function_eV": 3.51}, "fit": "4 cells of NdZn(110) on 3 of InP(110), with [001] along [1-1-2], in 73.5 Å² and 106 atoms; the film is strained by −1.3% and −1.3% in the plane and +1.6% along its normal", "values": {"electron_barrier_eV": 0.15, "hole_barrier_eV": 1.24, "work_of_separation_J_per_m2": 1.81, "shortest_distance_across_A": 2.72, "interface_dipole_eV": -0.87}, "standard_errors": {"electron_barrier_eV": 0.2, "hole_barrier_eV": 0.2, "interface_dipole_eV": 0.2}, "definitions": {"electron_barrier_eV": "The substrate's conduction edge less the Fermi level.", "hole_barrier_eV": "The Fermi level less the substrate's valence edge.", "work_of_separation_J_per_m2": "The energy to part the interface into two relaxed slabs, with the film still strained.", "shortest_distance_across_A": "The shortest distance between an atom of the substrate and one of the film.", "interface_dipole_eV": "How far joining raises the film's levels against the substrate's, from where a common vacuum level puts them.", "standard_errors": "Rough allowances for tied endings, a field in a slab, charge in r²SCAN's bands or a semimetal's gap on the k-mesh. They aren't statistical, and leave out the method's own error."}, "search": ["the learned potential PET-MAD, with D3's dispersion, relaxed 32 placings, and has a work of separation of 1.80 J/m² for this one", "InP ends, before relaxing and in one cell of its face, in InP, InP at 2.1 Å", "NdZn ends, before relaxing and in one cell of its face, in NdZn, NdZn at 2.6 Å", "the potential has no spin, and was given La in place of Nd"], "other_endings": [], "bonding": "shortest distance across 2.72 Å (Zn–In, the film's atom first); contacts within 1.17 times their covalent radii and 0.7 Å of both atoms' shortest: Zn–In 5.4 per nm² at 2.72–2.97 Å, Nd–P 9.5 per nm² at 2.81–3.34 Å, Nd–In 6.8 per nm² at 3.05–3.49 Å", "structure": {"cell_A": [[4.162, 5.886, 0.0], [-8.324, 5.886, 0.0], [0.0, 0.0, 48.0]], "symbols": "In P In P In P In P In P In P In P In P In P In P In P In P In P In P In P In P In P In P In P In P In P In P In P In P In P In P In P In P In P In P In P In P In P Nd Zn Nd Zn Nd Zn Nd Zn Nd Zn Nd Zn Nd Zn Nd Zn Nd Zn Nd Zn Nd Zn Nd Zn Nd Zn Nd Zn Nd Zn Nd Zn Nd Zn Nd Zn Nd Zn Nd Zn", "substrate_atoms": 66, "positions_from_the_learned_potential_A": [[-4.16, 5.47, 7.43], [-2.08, 10.12, 6.77], [-2.08, 8.82, 8.99], [-4.16, 7.35, 9.09], [-4.16, 5.87, 11.18], [-2.08, 10.27, 11.12], [-2.08, 8.83, 13.23], [-4.16, 7.36, 13.23], [-4.16, 5.89, 15.31], [-2.08, 10.3, 15.31], [-2.08, 8.83, 17.39], [-4.16, 7.36, 17.39], [-4.16, 5.89, 19.47], [-2.08, 10.3, 19.47], [-2.08, 8.83, 21.55], [-4.16, 7.36, 21.55], [-4.15, 5.93, 23.64], [-6.2, 4.42, 23.65], [-2.11, 9.0, 25.81], [-4.05, 7.34, 25.77], [-3.84, 6.02, 27.99], [-6.21, 4.72, 27.93], [-4.16, 11.35, 7.43], [2.08, 4.23, 6.77], [-6.24, 8.82, 8.99], [0.0, 1.47, 9.09], [-4.16, 11.75, 11.18], [2.08, 4.38, 11.12], [2.08, 2.94, 13.23], [0.0, 1.47, 13.23], [0.0, 0.0, 15.31], [2.08, 4.41, 15.31], [2.08, 2.94, 17.39], [0.0, 1.47, 17.39], [0.0, 0.0, 19.47], [2.08, 4.41, 19.47], [2.08, 2.94, 21.55], [0.0, 1.47, 21.55], [-4.14, 11.71, 23.55], [2.07, 4.42, 23.65], [-6.15, 8.78, 25.68], [0.02, 1.53, 25.51], [-0.18, 0.4, 27.72], [2.37, 4.23, 27.86], [-0.0, 5.47, 7.43], [-2.08, 4.23, 6.77], [-2.08, 2.93, 8.99], [0.0, 7.35, 9.09], [0.0, 5.87, 11.18], [-2.08, 4.38, 11.12], [-2.08, 2.94, 13.23], [-0.0, 7.36, 13.23], [0.0, 5.89, 15.31], [-2.08, 4.41, 15.31], [-2.08, 2.94, 17.39], [-0.0, 7.36, 17.39], [0.0, 5.89, 19.47], [-2.08, 4.41, 19.47], [-2.08, 2.94, 21.55], [-0.0, 7.36, 21.55], [-0.03, 5.9, 23.66], [-2.11, 4.43, 23.6], [-2.16, 2.83, 25.55], [-0.09, 7.28, 25.87], [0.03, 5.42, 27.79], [-2.17, 3.97, 27.78], [0.09, 7.89, 41.23], [-0.95, 2.0, 40.81], [2.15, 6.42, 38.25], [-3.05, 3.48, 38.67], [0.07, 7.9, 35.66], [-0.97, 2.01, 35.66], [1.69, 6.78, 32.85], [-3.13, 3.94, 33.04], [-0.39, 8.44, 28.95], [-1.12, 1.58, 30.23], [-4.07, 10.83, 41.23], [-5.11, 4.94, 40.81], [-2.01, 9.36, 38.25], [-7.21, 6.43, 38.67], [-4.1, 10.84, 35.66], [-5.14, 4.96, 35.66], [-1.91, 9.12, 32.81], [-7.61, 6.19, 32.91], [-3.97, 10.49, 30.34], [-4.9, 5.19, 30.7], [-1.99, 4.94, 41.23], [1.13, 4.94, 40.81], [0.07, 3.47, 38.25], [-0.97, 6.43, 38.67], [-2.02, 4.96, 35.66], [1.11, 4.96, 35.66], [0.2, 3.34, 32.81], [-1.36, 6.21, 33.1], [-1.77, 4.83, 30.5], [1.26, 5.5, 30.19], [-6.15, 7.89, 41.23], [-3.03, 7.88, 40.81], [-4.1, 6.42, 38.25], [-5.13, 9.37, 38.67], [-6.18, 7.9, 35.66], [-3.06, 7.9, 35.66], [-4.6, 6.8, 33.15], [-5.15, 9.81, 33.08], [-6.38, 7.9, 29.7], [-3.32, 7.41, 30.42]], "relaxed_positions_A": [[-4.16, 5.47, 7.43], [-2.08, 10.12, 6.77], [-2.08, 8.82, 8.99], [-4.16, 7.35, 9.09], [-4.16, 5.87, 11.18], [-2.08, 10.27, 11.12], [-2.08, 8.83, 13.23], [-4.16, 7.36, 13.23], [-4.16, 5.89, 15.31], [-2.08, 10.3, 15.31], [-2.08, 8.83, 17.39], [-4.16, 7.36, 17.39], [-4.16, 5.89, 19.47], [-2.08, 10.3, 19.47], [-2.08, 8.83, 21.55], [-4.16, 7.36, 21.55], [-4.16, 5.92, 23.64], [-6.21, 4.41, 23.64], [-2.12, 8.98, 25.82], [-4.08, 7.35, 25.73], [-3.91, 6.11, 27.98], [-6.22, 4.69, 27.9], [-4.16, 11.35, 7.43], [2.08, 4.23, 6.77], [-6.24, 8.82, 8.99], [0.0, 1.47, 9.09], [-4.16, 11.75, 11.18], [2.08, 4.38, 11.12], [2.08, 2.94, 13.23], [0.0, 1.47, 13.23], [0.0, 0.0, 15.31], [2.08, 4.41, 15.31], [2.08, 2.94, 17.39], [0.0, 1.47, 17.39], [0.0, 0.0, 19.47], [2.08, 4.41, 19.47], [2.08, 2.94, 21.55], [0.0, 1.47, 21.55], [-4.14, 11.73, 23.58], [2.07, 4.43, 23.65], [-6.14, 8.84, 25.73], [0.02, 1.57, 25.52], [-0.15, 0.48, 27.75], [2.33, 4.25, 27.93], [-0.0, 5.47, 7.43], [-2.08, 4.23, 6.77], [-2.08, 2.93, 8.99], [0.0, 7.35, 9.09], [0.0, 5.87, 11.18], [-2.08, 4.38, 11.12], [-2.08, 2.94, 13.23], [0.0, 7.36, 13.23], [0.0, 5.89, 15.31], [-2.08, 4.41, 15.31], [-2.08, 2.94, 17.39], [0.0, 7.36, 17.39], [0.0, 5.89, 19.47], [-2.08, 4.41, 19.47], [-2.08, 2.94, 21.55], [0.0, 7.36, 21.55], [-0.04, 5.89, 23.67], [-2.12, 4.42, 23.61], [-2.17, 2.84, 25.59], [-0.1, 7.26, 25.86], [0.0, 5.47, 27.84], [-2.21, 3.99, 27.82], [0.01, 7.97, 41.14], [-1.03, 2.08, 40.71], [2.07, 6.5, 38.15], [-3.13, 3.57, 38.57], [-0.01, 7.98, 35.56], [-1.05, 2.1, 35.56], [1.79, 6.76, 32.82], [-3.04, 3.88, 33.04], [-0.38, 8.49, 28.96], [-1.18, 1.7, 30.22], [-4.15, 10.91, 41.14], [-5.19, 5.03, 40.71], [-2.09, 9.44, 38.15], [-7.29, 6.51, 38.57], [-4.18, 10.93, 35.56], [-5.22, 5.04, 35.56], [-1.86, 9.17, 32.75], [-7.52, 6.21, 32.87], [-3.94, 10.58, 30.27], [-4.99, 5.21, 30.6], [-2.07, 5.03, 41.14], [1.05, 5.03, 40.71], [-0.01, 3.56, 38.15], [-1.05, 6.51, 38.57], [-2.09, 5.04, 35.56], [1.03, 5.04, 35.56], [0.24, 3.41, 32.82], [-1.23, 6.24, 33.05], [-1.87, 4.97, 30.43], [1.22, 5.52, 30.27], [-6.23, 7.97, 41.14], [-3.11, 7.97, 40.71], [-4.17, 6.5, 38.15], [-5.21, 9.45, 38.57], [-6.26, 7.98, 35.56], [-3.14, 7.98, 35.56], [-4.48, 6.77, 33.01], [-5.06, 9.76, 32.98], [-6.41, 8.05, 30.0], [-3.29, 7.55, 30.36]], "largest_force_eV_per_A": 0.067}, "notes_on_the_results": {"warnings": ["The Fermi level has reached r²SCAN's own conduction band, whose carriers hold it back, so the barriers are less sure. The edges are read just behind the relaxed atoms.", "The joined cell has rearranged, moving an atom of Nd in NdZn by 1.5 Å, and another search could end elsewhere.", "In the joined cell, through much of the slab of NdZn, some distances between neighbours have changed by about 0.3 Å beyond any strain, so it may no longer have the structure that is named."]}, "run_times": ["structure search with the learned potential PET-MAD and D3 (106 atoms): 145 s on 16 vCPUs (Intel Xeon).", "r²SCAN+rVV10 potentials and edges of a bulk crystal in our DFT code (2 atoms): 13 s on 16 vCPUs (Intel Xeon).", "HSE06 band edges of a bulk crystal in our DFT code (2 atoms): 19 s on 16 vCPUs (Intel Xeon).", "r²SCAN+rVV10 relaxation of a slab in our DFT code, 3 runs (40 to 106 atoms): 92 to 393 s each on 16 vCPUs (Intel Xeon).", "r²SCAN+rVV10 single point of a slab in our DFT code (106 atoms): 153 s on 60 vCPUs (Intel Xeon).", "r²SCAN+rVV10 single point of a slab in our DFT code, 2 runs (40 to 66 atoms): 60 to 105 s each on 16 vCPUs (Intel Xeon)."]}